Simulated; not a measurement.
{"series": "Pairs of N on a site of O with a defect on a site of Zn in crystalline InGaZnO4 with Ga and Zn ordered, at the charge -2", "what_changes": "the partner", "about": "These values are gathered from the members' own records, and the series may have further members that aren't given here. A pair of members is compared in the methods that have both. The methods disagree on it if two put it in opposite orders, each by more than any stated margin, and it's otherwise too close to tell if one is within that margin. Signs are counted likewise. A percentage is null where the mean size is within the margin. Agreement between methods doesn't show that they're right.", "quantities": [{"quantity": "the relaxation volume with the Fermi level tied to the valence band's edge, in Å³", "methods_and_checks": ["Plane-wave PAW DFT, from supercells' stresses, with each method on its own lattice. Against measurements, and as a share of their mean size, HSE06 missed the volumes of 12 dopants in Si, Ge, GaAs and diamond by 20% on average, the pressure shifts of 16 levels in Si, Ge, GaAs and InP by 19%, and the traceless dipoles of 6 defects in Si and diamond by 26%, with every clear sign right. Most of those levels' shifts are largely the band's own. No other host was checked, and so no oxide or nitride."], "members": [{"member": "Li on a site of Zn", "note": "In the search this pair lay above its separated parts at every Fermi level, so it isn't bound, and would last only while they can't move.", "HSE06": -2.1, "DD-r²SCAN": -2.1, "r²SCAN": -2.9}, {"member": "a vacancy of Zn", "HSE06": 1.9, "DD-r²SCAN": 1.5, "r²SCAN": 0.3}], "agreement": {"margin": 0.7, "all methods": {"on_each_member's_sign": {"agree": 1, "disagree": 0, "too_close_to_tell": 1}, "on_each_pair's_order": {"agree": 1, "disagree": 0}}, "DD-r²SCAN against HSE06": {"on_each_member's_sign": {"agree": 2, "disagree": 0}, "on_each_pair's_order": {"agree": 1, "disagree": 0}, "mean_difference": -0.2, "mean_absolute_difference_as_percent_of_the_mean_size": 10.0, "mean_absolute_difference_in_changes_between_members_as_percent_of_their_mean_size": 10.0}, "r²SCAN against HSE06": {"on_each_member's_sign": {"agree": 1, "disagree": 0, "too_close_to_tell": 1}, "on_each_pair's_order": {"agree": 1, "disagree": 0}, "mean_difference": -1.2, "mean_absolute_difference_as_percent_of_the_mean_size": 60.0, "mean_absolute_difference_in_changes_between_members_as_percent_of_their_mean_size": 20.0}}}]}